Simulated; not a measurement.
{"formula": "CoPt3Te8", "space_group": "C2/m", "property": "Bader charges", "method": {"name": "r²SCAN+rVV10, with Bader's analysis of the density", "program": "our DFT code", "known_error": "In our tests on over 100 crystals, our DFT code's and VASP's mean charges of an element differed by 0.01 e in the median, and by about 0.3 e at most, in perchlorates, where our DFT code's match a calculation with all the electrons."}, "notes": ["Sites are numbered by element in the order of the structure's list, and are given only where an element's atoms differ by 0.05 e or more.", "A Bader charge is not an oxidation state: in a salt it's usually smaller, and in an alloy it also counts how the atoms share the space.", "Our own script averages the atoms' charges, and gives any maximum of the density on a bond between two like atoms of a non-metal or metalloid to those atoms.", "Electrons between the atoms, as in an electride, count as an atom's unless the density has a maximum there.", "The values leave out spin–orbit coupling."], "structure": {"cell": {"a": 10.661, "b": 7.97, "c": 8.733, "beta": 127.8}, "sites": [["Co", "2a", 0, 0, 0], ["Pt", "2b", 0, 0.5, 0], ["Pt", "4f", 0.25, 0.25, 0.5], ["Te", "4i", 0.2057, 0, 0.6659], ["Te", "4i", 0.2853, 0, 0.3204], ["Te", "8j", 0.045, 0.2395, 0.8414]], "relaxed_in": "r²SCAN+rVV10", "starting_structure": "a guess, made by putting other elements into another crystal's structure, and relaxing or resizing it with learned potentials"}, "values": {"mean_charges_e": {"Co": 0.16, "Pt": -0.46, "Te": 0.15}, "charges_of_unlike_sites_e": {"Te1": 0.25, "Te2": 0.12, "Te3": 0.12}, "mean_basin_volumes_Å3": {"Co": 12.4, "Pt": 21.0, "Te": 27.2}}, "ground_state": {"method": "r²SCAN+rVV10", "program": "our DFT code", "energy_above_hull_meV_per_atom": 0, "magnetic_order": "none"}, "run_times": {"this_property": ["Our DFT code, r²SCAN+rVV10 single point with Bader charges (12 atoms, 320 k-points): 24 s on 16 vCPUs (AMD EPYC)."]}}